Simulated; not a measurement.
{"material": "Fm-3m Au(111) on P4₂/mnm MgF₂(100)", "family": "metals on semiconductors and insulators", "design": {"substrate": "MgF2", "film": "Au", "fit": 1}, "method": "One abrupt interface between two stoichiometric slabs in vacuum, at 0 K, with the film strained to the substrate. Indices are on the axes of each space group's standard setting. Each crystal was relaxed beforehand in r²SCAN+rVV10 in VASP. The learned potential PET-MAD ranked its faces and endings, and with D3 chose the arrangement, and but for magnetic metals and some other magnets set the film's thinning and inner displacements and each slab's far face, which DFT holds as they are. r²SCAN+rVV10 in our DFT code (PAW, 480 eV, dipole correction) relaxed up to 6 Å on each side of the interface, and the same atoms of each slab alone, for up to three pairs of endings. The values are those of the pair with the highest work of separation less the cost of its two cuts, which is the potential's less what the bare slabs gain in DFT. Band edges are those of the unstrained bulk crystals in HSE06, plus any spin–orbit shift from r²SCAN in VASP, lined up by the atoms' potentials in each slab's middle, and followed to the interface along any field there.", "check_against_measurements": {"summary": "The barriers were compared with published measurements on 249 pairs, whatever face was measured and with a pair's two barriers related by its measured gap, and were 0.45 eV off for electrons and 0.53 for holes (root mean square), with the largest misses on wide gaps. Their differences between two substrates under one metal beat predicting none, though for electrons only narrowly without the gaps of over 5 eV, but those between two metals on one substrate didn't: they were 0.44 eV off against 0.38, though 70% of those measured at 0.2 eV or more had the right sign. The works were compared with those of 62 pairs, mostly from liquid drops on ceramics or glass and then raised by 28% (the median by which the solid metals' calculated surface energies exceed their liquids' measured surface tensions), and were 0.76 J/m² too high on average, most of all on nitrides, SiC and diamond, and their differences were worse than predicting none (1.04 against 0.54 J/m²). The dipole is unchecked. Where two metals' barriers were calculated to differ by 0.65 eV or more, the measured difference was typically a third of that, so a ranking of metals is the calculation's, and may not hold in real contacts. The 25 electron barriers that were calculated at 0.6 eV or less, with 1.5 eV or more for holes, were 0.5 eV too low on average. About a fifth of the library was added after this comparison: most of its magnets, ordered alloys and semimetals, every crystal of over 24 atoms, and those with Pr, Nd or a noble gas. Eleven electron barriers with those metals, seven of them Cr's, were then 0.77 eV off, or 0.43 without Cr on BN, which was 2.2 eV too low. Three more were stopped unfinished.", "properties": {"electron barrier": {"bar": "missed, with an error in a change of substrate of 0.63 eV, against a bar of 0.40 and 1.31 for predicting no change", "least_change_taken_as_resolved": "0.65 eV"}, "hole barrier": {"bar": "missed, with an error in a change of substrate of 0.80 eV, against a bar of 0.40 and 1.71 for predicting no change", "least_change_taken_as_resolved": "0.8 eV"}}, "failed": {"a barrier's change between two metals on one substrate": "an error of 0.44 eV, against a bar of 0.40 and 0.38 for predicting no change", "work of separation": "an error in a change of 1.04 J/m², against a bar of 0.45 and 0.54 for predicting no change"}}, "warnings": ["Nothing tests how far the two crystals would react in time, or whether this interface could be grown. Other faces, endings or oxygen contents can give very different values."], "caution": "Some of these results are doubtful; see the notes after them.", "substrate": {"formula": "MgF2", "space_group": "P4_2/mnm", "lattice_lengths_A": [4.586, 4.586, 3.027], "face": "(100)", "cells_in_the_ending": 1, "outer_planes_before_relaxing": "F, Mg at 0.9 Å, F at 1.8 Å, F at 2.3 Å", "on_the_relaxed_bare_face": "each element's outermost atom lies at a depth of 0.0 Å for F and 1.0 Å for Mg", "hse06_gap_eV": 9.63, "r2scan_rvv10_gap_without_spin_orbit_coupling_eV": 8.14, "spin_orbit_coupling_included": false, "bare_ionisation_energy_eV": 11.62, "bare_electron_affinity_eV": 1.99}, "film": {"formula": "Au", "space_group": "Fm-3m", "lattice_lengths_A": [4.112, 4.112, 4.112], "face": "(111)", "cells_in_the_ending": 1, "outer_planes_before_relaxing": "Au, Au at 2.4 Å", "note": "The lattice lengths are the unstrained crystal's, and the bare levels the strained film's.", "bare_work_function_eV": 5.34}, "fit": "10 cells of Au(111) on 5 of MgF₂(100), with [21-3] along [012], in 69.4 Å² and 170 atoms; the film is strained by −1.1% and −4.1% in the plane and +3.5% along its normal", "values": {"electron_barrier_eV": 3.39, "hole_barrier_eV": 6.24, "work_of_separation_J_per_m2": 0.32, "shortest_distance_across_A": 2.85, "interface_dipole_eV": -0.03}, "standard_errors": {}, "definitions": {"electron_barrier_eV": "The substrate's conduction edge less the Fermi level.", "hole_barrier_eV": "The Fermi level less the substrate's valence edge.", "work_of_separation_J_per_m2": "The energy to part the interface into two relaxed slabs, with the film still strained.", "shortest_distance_across_A": "The shortest distance between an atom of the substrate and one of the film.", "interface_dipole_eV": "How far joining raises the film's levels against the substrate's, from where a common vacuum level puts them."}, "search": ["the learned potential PET-MAD, with D3's dispersion, relaxed 32 placings, and has a work of separation of 0.31 J/m² for this one", "MgF₂ ends, before relaxing and in one cell of its face, in F, Mg at 0.9 Å, F at 1.8 Å, F at 2.3 Å"], "other_endings": [], "bonding": "shortest distance across 2.85 Å (Au–F, the film's atom first); contacts within 1.17 times their covalent radii and 0.7 Å of both atoms' shortest: none", "structure": {"cell_A": [[-6.053, 4.586, 0.0], [-3.027, -9.173, 0.0], [0.0, 0.0, 44.8]], "symbols": "F Mg F F Mg F F Mg F F Mg F F Mg F F Mg F F Mg F F Mg F F Mg F F Mg F F Mg F F Mg F F Mg F F Mg F F Mg F F Mg F F Mg F F Mg F F Mg F F Mg F F Mg F F Mg F F Mg F F Mg F F Mg F F Mg F F Mg F F Mg F F Mg F F Mg F F Mg F F Mg F F Mg F F Mg F F Mg F F Mg F F Mg F F Mg F F Mg F F Mg F Au Au Au Au Au Au Au Au Au Au Au Au Au Au Au Au Au Au Au Au Au Au Au Au Au Au Au Au Au Au Au Au Au Au Au Au Au Au Au Au Au Au Au Au Au Au Au Au Au Au", "substrate_atoms": 120, "positions_from_the_learned_potential_A": [[-6.05, -2.95, 7.0], [-4.54, -2.35, 7.99], [-6.05, -1.28, 8.83], [-4.54, -3.63, 9.45], [-6.05, -4.58, 10.32], [-4.54, -0.93, 11.21], [-6.05, -3.21, 11.73], [-4.54, -2.29, 12.63], [-6.05, -1.39, 13.54], [-4.54, -3.68, 14.02], [-6.05, -4.59, 14.93], [-4.54, -0.9, 15.83], [-6.05, -3.2, 16.32], [-4.54, -2.29, 17.22], [-6.05, -1.39, 18.13], [-4.54, -3.68, 18.61], [-6.05, -4.59, 19.51], [-4.54, -0.92, 20.41], [-6.05, -3.23, 20.96], [-4.54, -2.29, 21.82], [-6.05, -1.33, 22.69], [-4.54, -3.55, 23.34], [-6.05, -4.62, 24.13], [-4.54, -0.71, 25.09], [-6.05, 1.64, 7.0], [-4.54, 2.24, 7.99], [-6.05, 3.31, 8.83], [-4.54, 0.95, 9.45], [-6.05, 0.0, 10.32], [-7.57, -5.51, 11.21], [-6.05, 1.37, 11.73], [-4.54, 2.29, 12.63], [-6.05, 3.2, 13.54], [-4.54, 0.9, 14.02], [-6.05, 0.0, 14.93], [-7.57, -5.49, 15.83], [-6.05, 1.39, 16.32], [-4.54, 2.29, 17.22], [-6.05, 3.2, 18.13], [-4.54, 0.9, 18.61], [-6.05, 0.0, 19.51], [-7.57, -5.51, 20.42], [-6.05, 1.35, 20.96], [-4.54, 2.3, 21.82], [-6.06, 3.25, 22.7], [-4.54, 1.04, 23.34], [-6.05, -0.05, 24.13], [-7.57, -5.29, 25.09], [-3.03, -2.95, 7.0], [-1.51, -2.35, 7.99], [-3.03, -1.28, 8.83], [-1.51, -3.63, 9.45], [-3.03, -4.58, 10.32], [-1.51, -0.93, 11.21], [-3.03, -3.21, 11.73], [-1.51, -2.29, 12.63], [-3.03, -1.39, 13.54], [-1.51, -3.68, 14.02], [-3.03, -4.59, 14.93], [-1.51, -0.9, 15.83], [-3.03, -3.2, 16.32], [-1.51, -2.29, 17.22], [-3.03, -1.39, 18.13], [-1.51, -3.68, 18.61], [-3.03, -4.59, 19.51], [-1.51, -0.92, 20.42], [-3.03, -3.23, 20.96], [-1.51, -2.29, 21.82], [-3.02, -1.33, 22.7], [-1.51, -3.56, 23.34], [-3.03, -4.64, 24.14], [-1.51, -0.7, 25.11], [-3.03, 1.64, 7.0], [-4.54, -6.94, 7.99], [-6.05, -5.86, 8.83], [-1.51, 0.95, 9.45], [-3.03, 0.0, 10.32], [-4.54, -5.51, 11.21], [-3.03, 1.37, 11.73], [-4.54, -6.88, 12.63], [-6.05, -5.97, 13.54], [-1.51, 0.9, 14.02], [-3.03, 0.0, 14.93], [-4.54, -5.49, 15.83], [-3.03, 1.39, 16.32], [-4.54, -6.88, 17.22], [-6.05, -5.97, 18.13], [-1.51, 0.9, 18.61], [-3.03, 0.0, 19.51], [-4.54, -5.51, 20.42], [-3.03, 1.35, 20.96], [-4.54, -6.87, 21.82], [-6.06, -5.91, 22.69], [-1.51, 1.03, 23.34], [-3.02, -0.04, 24.14], [-4.54, -5.31, 25.09], [-3.03, -7.53, 7.0], [-7.57, -2.35, 7.99], [-3.03, -5.86, 8.83], [-7.57, -3.63, 9.45], [-3.03, -9.17, 10.32], [-7.57, -0.93, 11.21], [-3.03, -7.8, 11.73], [-7.57, -2.29, 12.63], [-3.03, -5.97, 13.54], [-7.57, -3.68, 14.02], [0.0, 0.0, 14.93], [-7.57, -0.9, 15.83], [-3.03, -7.78, 16.32], [-7.57, -2.29, 17.22], [-3.03, -5.97, 18.13], [-7.57, -3.68, 18.61], [0.0, 0.0, 19.51], [-7.57, -0.92, 20.41], [-3.03, -7.82, 20.95], [-7.57, -2.29, 21.82], [-3.03, -5.92, 22.69], [-7.57, -3.56, 23.33], [-6.05, 4.55, 24.13], [-7.56, -0.73, 25.09], [-2.92, 1.99, 37.8], [-5.44, -5.65, 35.27], [-4.34, -6.87, 32.81], [-2.93, 2.0, 30.34], [-5.45, -5.63, 27.85], [-3.22, -8.1, 37.8], [-2.72, -6.57, 35.27], [-7.66, -3.2, 32.81], [-3.23, -8.09, 30.34], [-2.73, -6.55, 27.82], [-2.31, -0.76, 37.8], [-1.81, 0.77, 35.27], [-0.7, -0.45, 32.81], [-2.32, -0.75, 30.34], [-1.82, 0.8, 27.81], [-4.43, -2.6, 37.8], [-3.93, -1.07, 35.27], [-2.82, -2.29, 32.81], [-4.44, -2.59, 30.35], [-3.94, -1.05, 27.85], [-6.55, -4.43, 37.8], [-6.05, -2.9, 35.27], [-4.94, -4.12, 32.81], [-6.56, -4.42, 30.35], [-6.06, -2.88, 27.82], [-5.64, 2.9, 37.8], [-8.17, -4.74, 35.27], [-7.06, -5.96, 32.81], [-5.65, 2.92, 30.34], [-8.18, -4.71, 27.84], [-1.71, -3.52, 37.8], [-1.2, -1.99, 35.27], [-6.15, 1.38, 32.81], [-1.72, -3.5, 30.34], [-1.21, -1.96, 27.82], [-3.83, -5.35, 37.8], [-3.32, -3.82, 35.27], [-2.22, -5.04, 32.81], [-3.83, -5.34, 30.34], [-3.34, -3.78, 27.8], [-5.04, 0.15, 37.8], [-4.53, 1.68, 35.27], [-3.43, 0.47, 32.81], [-5.05, 0.16, 30.34], [-4.54, 1.71, 27.81], [-7.16, -1.68, 37.8], [-6.65, -0.15, 35.27], [-5.55, -1.37, 32.81], [-7.17, -1.67, 30.34], [-6.67, -0.12, 27.84]], "relaxed_positions_A": [[-6.05, -2.95, 7.0], [-4.54, -2.35, 7.99], [-6.05, -1.28, 8.83], [-4.54, -3.63, 9.45], [-6.05, -4.58, 10.32], [-4.54, -0.93, 11.21], [-6.05, -3.21, 11.73], [-4.54, -2.29, 12.63], [-6.05, -1.39, 13.54], [-4.54, -3.68, 14.02], [-6.05, -4.59, 14.93], [-4.54, -0.9, 15.83], [-6.05, -3.2, 16.32], [-4.54, -2.29, 17.22], [-6.05, -1.39, 18.13], [-4.54, -3.68, 18.61], [-6.05, -4.59, 19.51], [-4.54, -0.93, 20.4], [-6.05, -3.23, 20.96], [-4.54, -2.28, 21.84], [-6.05, -1.31, 22.67], [-4.54, -3.55, 23.35], [-6.05, -4.63, 24.15], [-4.54, -0.77, 25.05], [-6.05, 1.64, 7.0], [-4.54, 2.24, 7.99], [-6.05, 3.31, 8.83], [-4.54, 0.95, 9.45], [-6.05, 0.0, 10.32], [-7.57, -5.51, 11.21], [-6.05, 1.37, 11.73], [-4.54, 2.29, 12.63], [-6.05, 3.2, 13.54], [-4.54, 0.9, 14.02], [-6.05, 0.0, 14.93], [-7.57, -5.49, 15.83], [-6.05, 1.39, 16.32], [-4.54, 2.29, 17.22], [-6.05, 3.2, 18.13], [-4.54, 0.9, 18.61], [-6.05, 0.0, 19.51], [-7.57, -5.52, 20.4], [-6.05, 1.35, 20.96], [-4.54, 2.3, 21.84], [-6.05, 3.28, 22.67], [-4.54, 1.04, 23.35], [-6.05, -0.05, 24.15], [-7.57, -5.36, 25.05], [-3.03, -2.95, 7.0], [-1.51, -2.35, 7.99], [-3.03, -1.28, 8.83], [-1.51, -3.63, 9.45], [-3.03, -4.58, 10.32], [-1.51, -0.93, 11.21], [-3.03, -3.21, 11.73], [-1.51, -2.29, 12.63], [-3.03, -1.39, 13.54], [-1.51, -3.68, 14.02], [-3.03, -4.59, 14.93], [-1.51, -0.9, 15.83], [-3.03, -3.2, 16.32], [-1.51, -2.29, 17.22], [-3.03, -1.39, 18.13], [-1.51, -3.68, 18.61], [-3.03, -4.59, 19.51], [-1.51, -0.93, 20.4], [-3.03, -3.23, 20.96], [-1.51, -2.28, 21.84], [-3.03, -1.31, 22.67], [-1.51, -3.55, 23.35], [-3.03, -4.64, 24.16], [-1.51, -0.77, 25.05], [-3.03, 1.64, 7.0], [-4.54, -6.94, 7.99], [-6.05, -5.86, 8.83], [-1.51, 0.95, 9.45], [-3.03, 0.0, 10.32], [-4.54, -5.51, 11.21], [-3.03, 1.37, 11.73], [-4.54, -6.88, 12.63], [-6.05, -5.97, 13.54], [-1.51, 0.9, 14.02], [-3.03, 0.0, 14.93], [-4.54, -5.49, 15.83], [-3.03, 1.39, 16.32], [-4.54, -6.88, 17.22], [-6.05, -5.97, 18.13], [-1.51, 0.9, 18.61], [-3.03, 0.0, 19.51], [-4.54, -5.52, 20.4], [-3.03, 1.35, 20.96], [-4.54, -6.87, 21.84], [-6.06, -5.89, 22.67], [-1.51, 1.04, 23.35], [-3.02, -0.05, 24.15], [-4.55, -5.37, 25.04], [-3.03, -7.53, 7.0], [-7.57, -2.35, 7.99], [-3.03, -5.86, 8.83], [-7.57, -3.63, 9.45], [-3.03, -9.17, 10.32], [-7.57, -0.93, 11.21], [-3.03, -7.8, 11.73], [-7.57, -2.29, 12.63], [-3.03, -5.97, 13.54], [-7.57, -3.68, 14.02], [0.0, 0.0, 14.93], [-7.57, -0.9, 15.83], [-3.03, -7.78, 16.32], [-7.57, -2.29, 17.22], [-3.03, -5.97, 18.13], [-7.57, -3.68, 18.61], [0.0, 0.0, 19.51], [-7.57, -0.93, 20.4], [-3.03, -7.82, 20.96], [-7.57, -2.28, 21.84], [-3.03, -5.89, 22.67], [-7.57, -3.55, 23.35], [-6.05, 4.54, 24.15], [-7.56, -0.78, 25.05], [-2.96, 1.85, 37.71], [-5.48, -5.8, 35.18], [-4.37, -7.01, 32.72], [-2.93, 1.98, 30.29], [-5.45, -5.6, 27.82], [-3.26, -8.24, 37.71], [-2.75, -6.71, 35.18], [-7.7, -3.35, 32.72], [-3.23, -8.11, 30.29], [-2.72, -6.52, 27.8], [-2.35, -0.91, 37.71], [-1.85, 0.62, 35.18], [-0.74, -0.59, 32.72], [-2.32, -0.77, 30.28], [-1.82, 0.83, 27.79], [-4.47, -2.74, 37.71], [-3.97, -1.21, 35.18], [-2.86, -2.43, 32.72], [-4.45, -2.6, 30.29], [-3.93, -1.01, 27.82], [-6.59, -4.58, 37.71], [-6.08, -3.04, 35.18], [-4.98, -4.26, 32.72], [-6.56, -4.44, 30.29], [-6.05, -2.85, 27.78], [-5.68, 2.76, 37.71], [-8.2, -4.88, 35.18], [-7.1, -6.1, 32.72], [-5.65, 2.9, 30.28], [-8.18, -4.67, 27.82], [-1.74, -3.66, 37.71], [-1.24, -2.13, 35.18], [-6.19, 1.24, 32.72], [-1.72, -3.52, 30.29], [-1.2, -1.93, 27.8], [-3.86, -5.49, 37.71], [-3.36, -3.96, 35.18], [-2.25, -5.18, 32.72], [-3.83, -5.36, 30.28], [-3.33, -3.76, 27.79], [-5.07, 0.01, 37.71], [-4.57, 1.54, 35.18], [-3.46, 0.32, 32.72], [-5.05, 0.15, 30.29], [-4.54, 1.74, 27.78], [-7.19, -1.82, 37.71], [-6.69, -0.29, 35.18], [-5.58, -1.51, 32.72], [-7.17, -1.69, 30.28], [-6.66, -0.09, 27.82]], "largest_force_eV_per_A": 0.048}, "notes_on_the_results": {"known_limit": "Against measurements of liquid metals on crystals with a gap, this method's works of separation did worse than predicting no change. They are those of ideal, clean faces, and can be many times the measured ones, above all on diamond, SiC and nitrides. "}, "run_times": ["structure search with the learned potential PET-MAD and D3 (170 atoms): 209 s on 16 vCPUs (AMD EPYC).", "r²SCAN+rVV10 potentials and edges of a bulk crystal in our DFT code (6 atoms): 3 s on 16 vCPUs (AMD EPYC).", "HSE06 band edges of a bulk crystal in our DFT code (6 atoms): 5 s on 16 vCPUs (Intel Xeon).", "r²SCAN+rVV10 relaxation of a slab in our DFT code, 3 runs (50 to 170 atoms): 51 to 290 s each on 16 vCPUs (AMD EPYC, Intel Xeon).", "r²SCAN+rVV10 single point of a slab in our DFT code (170 atoms): 166 s on 60 vCPUs (AMD EPYC).", "r²SCAN+rVV10 single point of a slab in our DFT code, 2 runs (50 to 120 atoms): 97 to 121 s each on 16 vCPUs (AMD EPYC)."]}